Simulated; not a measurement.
{"series": "The 180° wall on (110), with the tetragonal pattern kept and the polar layers shifted by half a cell, moving so that each oxygen stays within its own tetrahedron of cations, in crystals of the fluorite family on their own lattices", "what_changes": "the crystal", "about": "These values are gathered from the members' own records, and the series may have further members that aren't given here. A pair of members is compared in the methods that have both. The methods disagree on it if two put it in opposite orders, each by more than any stated margin, and it's otherwise too close to tell if one is within that margin. Signs are counted likewise. A percentage is null where the mean size is within the margin. Agreement between methods doesn't show that they're right.", "quantities": [{"quantity": "the wall's energy, in mJ/m²", "methods_and_checks": ["Plane-wave PAW DFT at 0 K in the DFT code. r²SCAN+rVV10, r²SCAN and PBEsol each have their own structures, and the LDA and HSE06 are single points on the first's, scaled to their own lattices. No directly measured wall energy was found to check these against."], "members": [{"member": "HfO₂", "r²SCAN+rVV10": 454.2, "r²SCAN": 412.6, "PBEsol": 418.3, "LDA": 467.9, "HSE06": 389.1}, {"member": "Hf₀.₅Zr₀.₅O₂ (ordered, in planes that alternate along a)", "r²SCAN+rVV10": 398.6, "r²SCAN": 362.9, "PBEsol": 372.9, "LDA": 413.1, "HSE06": 343.5}, {"member": "Hf₀.₅Zr₀.₅O₂ (ordered, in planes that alternate along b)", "note": "In r²SCAN+rVV10: The cell's two walls aren't alike, so the energy rests on their mean, while the step is one's. In PBEsol: The cell's two walls aren't alike, so the energy rests on their mean, while the step is one's.", "r²SCAN+rVV10": 396.1, "r²SCAN": 360.9, "PBEsol": 372.2, "LDA": 409.9, "HSE06": 345.9}, {"member": "Hf₀.₅Zr₀.₅O₂ (ordered, in planes that alternate along c)", "r²SCAN+rVV10": 395.7, "r²SCAN": 361.6, "PBEsol": 371.4, "LDA": 407.8, "HSE06": 347.2}, {"member": "Hf₀.₇₅Zr₀.₂₅O₂ (ordered, with one Zr in each 12-atom cell)", "note": "In r²SCAN+rVV10: The cell's two walls aren't alike, so the energy rests on their mean, while the step is one's.", "r²SCAN+rVV10": 426.4, "r²SCAN": 388.1, "PBEsol": 396.2, "LDA": 440.2, "HSE06": 368.0}, {"member": "ZrO₂", "r²SCAN+rVV10": 333.6, "r²SCAN": 306.0, "PBEsol": 319.7, "LDA": 343.4, "HSE06": 296.6}, {"member": "Zr₀.₇₅Hf₀.₂₅O₂ (ordered, with one Hf in each 12-atom cell)", "note": "In r²SCAN+rVV10: The cell's two walls aren't alike, so the energy rests on their mean, while the step is one's. In r²SCAN: The cell's two walls aren't alike, so the energy rests on their mean, while the step is one's. In PBEsol: The cell's two walls aren't alike, so the energy rests on their mean, while the step is one's.", "r²SCAN+rVV10": 366.7, "r²SCAN": 335.1, "PBEsol": 347.3, "LDA": 378.9, "HSE06": 322.3}], "agreement": {"margin": 2.0, "all methods": {"on_each_member's_sign": {"agree": 7, "disagree": 0}, "on_each_pair's_order": {"agree": 18, "disagree": 2, "too_close_to_tell": 1}}, "r²SCAN against r²SCAN+rVV10": {"on_each_member's_sign": {"agree": 7, "disagree": 0}, "on_each_pair's_order": {"agree": 18, "disagree": 0, "too_close_to_tell": 3}, "mean_difference": -34.9, "mean_absolute_difference_as_percent_of_the_mean_size": 8.8, "mean_absolute_difference_in_changes_between_members_as_percent_of_their_mean_size": 11.8}, "PBEsol against r²SCAN+rVV10": {"on_each_member's_sign": {"agree": 7, "disagree": 0}, "on_each_pair's_order": {"agree": 18, "disagree": 0, "too_close_to_tell": 3}, "mean_difference": -24.8, "mean_absolute_difference_as_percent_of_the_mean_size": 6.3, "mean_absolute_difference_in_changes_between_members_as_percent_of_their_mean_size": 18.5}, "LDA against r²SCAN+rVV10": {"on_each_member's_sign": {"agree": 7, "disagree": 0}, "on_each_pair's_order": {"agree": 20, "disagree": 0, "too_close_to_tell": 1}, "mean_difference": 12.8, "mean_absolute_difference_as_percent_of_the_mean_size": 3.2, "mean_absolute_difference_in_changes_between_members_as_percent_of_their_mean_size": 3.9}, "HSE06 against r²SCAN+rVV10": {"on_each_member's_sign": {"agree": 7, "disagree": 0}, "on_each_pair's_order": {"agree": 18, "disagree": 2, "too_close_to_tell": 1}, "mean_difference": -51.2, "mean_absolute_difference_as_percent_of_the_mean_size": 12.9, "mean_absolute_difference_in_changes_between_members_as_percent_of_their_mean_size": 24.6}}}, {"quantity": "the barrier to one step of the whole wall, in mJ/m²", "methods_and_checks": ["Plane-wave PAW DFT at 0 K in the DFT code. r²SCAN+rVV10, r²SCAN and PBEsol each have their own structures, and the LDA and HSE06 are single points on the first's, scaled to their own lattices. These barriers are for a periodic cell, and none has been checked against a measurement. In AlN eight defects' effects on one changed by 100% of their mean size, on average, in a cell of twice the area."], "members": [{"member": "HfO₂", "r²SCAN+rVV10": 37.5, "r²SCAN": 33.9, "PBEsol": 38.1, "LDA": 44.4, "HSE06": 30.6}, {"member": "Hf₀.₅Zr₀.₅O₂ (ordered, in planes that alternate along a)", "r²SCAN+rVV10": 25.4, "r²SCAN": 23.4, "PBEsol": 26.5, "LDA": 31.0, "HSE06": 20.5}, {"member": "Hf₀.₅Zr₀.₅O₂ (ordered, in planes that alternate along b)", "note": "In r²SCAN+rVV10: The cell's two walls aren't alike, so the energy rests on their mean, while the step is one's. In PBEsol: The cell's two walls aren't alike, so the energy rests on their mean, while the step is one's.", "r²SCAN+rVV10": 27.4, "r²SCAN": 21.4, "PBEsol": 28.3, "LDA": 33.7, "HSE06": 23.6}, {"member": "Hf₀.₅Zr₀.₅O₂ (ordered, in planes that alternate along c)", "r²SCAN+rVV10": 27.7, "r²SCAN": 24.9, "PBEsol": 28.1, "LDA": 34.8, "HSE06": 20.4}, {"member": "Hf₀.₇₅Zr₀.₂₅O₂ (ordered, with one Zr in each 12-atom cell)", "note": "In r²SCAN+rVV10: The cell's two walls aren't alike, so the energy rests on their mean, while the step is one's.", "r²SCAN+rVV10": 31.8, "r²SCAN": 30.1, "PBEsol": 32.6, "LDA": 36.7, "HSE06": 26.5}, {"member": "ZrO₂", "r²SCAN+rVV10": 12.2, "r²SCAN": 13.0, "PBEsol": 14.0, "LDA": 12.1, "HSE06": 14.1}, {"member": "Zr₀.₇₅Hf₀.₂₅O₂ (ordered, with one Hf in each 12-atom cell)", "note": "In r²SCAN+rVV10: The cell's two walls aren't alike, so the energy rests on their mean, while the step is one's. In r²SCAN: The cell's two walls aren't alike, so the energy rests on their mean, while the step is one's. In PBEsol: The cell's two walls aren't alike, so the energy rests on their mean, while the step is one's.", "r²SCAN+rVV10": 22.2, "r²SCAN": 18.9, "PBEsol": 23.0, "LDA": 29.4, "HSE06": 17.7}], "agreement": {"margin": 2.0, "all methods": {"on_each_member's_sign": {"agree": 7, "disagree": 0}, "on_each_pair's_order": {"agree": 16, "disagree": 1, "too_close_to_tell": 4}}, "r²SCAN against r²SCAN+rVV10": {"on_each_member's_sign": {"agree": 7, "disagree": 0}, "on_each_pair's_order": {"agree": 18, "disagree": 0, "too_close_to_tell": 3}, "mean_difference": -2.66, "mean_absolute_difference_as_percent_of_the_mean_size": 11.0, "mean_absolute_difference_in_changes_between_members_as_percent_of_their_mean_size": 26.2}, "PBEsol against r²SCAN+rVV10": {"on_each_member's_sign": {"agree": 7, "disagree": 0}, "on_each_pair's_order": {"agree": 18, "disagree": 0, "too_close_to_tell": 3}, "mean_difference": 0.914, "mean_absolute_difference_as_percent_of_the_mean_size": 3.5, "mean_absolute_difference_in_changes_between_members_as_percent_of_their_mean_size": 5.4}, "LDA against r²SCAN+rVV10": {"on_each_member's_sign": {"agree": 7, "disagree": 0}, "on_each_pair's_order": {"agree": 17, "disagree": 0, "too_close_to_tell": 4}, "mean_difference": 5.41, "mean_absolute_difference_as_percent_of_the_mean_size": 20.7, "mean_absolute_difference_in_changes_between_members_as_percent_of_their_mean_size": 28.3}, "HSE06 against r²SCAN+rVV10": {"on_each_member's_sign": {"agree": 7, "disagree": 0}, "on_each_pair's_order": {"agree": 18, "disagree": 0, "too_close_to_tell": 3}, "mean_difference": -4.4, "mean_absolute_difference_as_percent_of_the_mean_size": 18.8, "mean_absolute_difference_in_changes_between_members_as_percent_of_their_mean_size": 35.5}}}]}